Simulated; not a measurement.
{"formula": "PdIn4Ga", "space_group": "I4_1/amd", "property": "orbital make-up of the electronic states", "method": {"name": "r²SCAN, with Löwdin's projections of the states", "program": "our DFT code", "known_error": "In our tests on 61 crystals, our DFT code and VASP agreed within 0.05 eV on a centre and 1 point on a share nine times in ten, but another choice of orbitals often changes a share by 10 to 60% of itself, and typically moves a centre by 0.1 eV, or by 0.3 for an early metal's d and 0.7 for a metal's p."}, "notes": ["Our DFT code projects the states on free atoms' orbitals, made orthogonal by Löwdin's method, and our own script averages over energy, so counts and shares are approximate.", "A shell's centre is the mean energy of the middle 80% of its filled states, over all its element's atoms, and its marks are the means around their 10% and 90% points. Its count includes its share of the bonds, so a formally empty shell has one too.", "Energies are from the Fermi level, and states are counted down to −12 eV, or −17 for In 5s, In 5p, Ga 4s and Ga 4p. A shell may have gaps between its marks, so its centre is a mean and needn't be a level. Weight in a distant band can pull a mark far out, and the centre too.", "Densities of states are of both spins, and are converged to about 5%, except beside narrow peaks and in dips. Those at the Fermi level are averaged over about 0.1 eV, so beside a steep edge they take in its tail.", "The rest of the states lies in shells that aren't named, such as most elements' outer s, or in no orbital, as between the atoms. Most metals' empty p shells aren't projected on, so their neighbours' counts and shares take in part of that weight.", "These states are calculated without spin–orbit coupling, which would split In 5p."], "values": {"filled_shells": {"Pd 4d": {"electrons_per_atom": 9.3, "centre_eV": -3.53, "lower_mark_eV": -4.8, "upper_mark_eV": -2.3}, "In 5s": {"electrons_per_atom": 1.1, "centre_eV": -5.42, "lower_mark_eV": -8.9, "upper_mark_eV": -1.3}, "In 5p": {"electrons_per_atom": 1.8, "centre_eV": -3.51, "lower_mark_eV": -8.0, "upper_mark_eV": -0.7}, "Ga 4s": {"electrons_per_atom": 1.1, "centre_eV": -6.51, "lower_mark_eV": -9.6, "upper_mark_eV": -2.4}, "Ga 4p": {"electrons_per_atom": 2.3, "centre_eV": -3.55, "lower_mark_eV": -7.6, "upper_mark_eV": -0.7}}, "states_at_the_fermi_level_per_eV_per_atom": 0.35, "mean_states_per_eV_per_atom_in_ranges_from_the_fermi_level": {"−1.5 to 0 eV": 0.37, "−0.3 to 0 eV": 0.35, "0 to 0.3 eV": 0.32, "0 to 1.5 eV": 0.34}, "shares_at_the_fermi_level_percent": {"In 5p": 51, "In 5s": 22, "Ga 4p": 13, "Pd 4d": 7, "Ga 4s": 2, "the rest": 4}, "states_at_the_fermi_level_per_eV_per_atom_of_its_element": {"Pd 4d": 0.16, "In 5s": 0.11, "In 5p": 0.26, "Ga 4s": 0.047, "Ga 4p": 0.28}}, "structure": {"origin_choice": 2, "cell": {"a": 6.539, "c": 12.973}, "sites": [["Pd", "4a", 0, 0.75, 0.125], ["In", "16f", 0.2397, 0, 0], ["Ga", "4b", 0, 0.25, 0.375]], "relaxed_in": "r²SCAN", "starting_structure": "a guess, made by putting other elements into another crystal's structure, and relaxing or resizing it with learned potentials"}, "ground_state": {"method": "r²SCAN", "program": "our DFT code", "energy_above_hull_meV_per_atom": 0, "magnetic_order": "none"}, "notes_on_the_results": {"notes": ["Within 1.5 eV of the Fermi level the density of states, per eV and atom and averaged over about 0.1 eV, is highest (0.47) at the lower end of that range. Within 1.5 eV of the Fermi level it is lowest (0.29) at +0.75 eV."]}, "run_times": {"this_property": ["Our DFT code, r²SCAN single point with density of states (12 atoms, 6×6×6 k-mesh, 11×11×11 k-mesh for the density of states): 21 s on 16 vCPUs (AMD EPYC)."]}}